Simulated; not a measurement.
{"formula": "Zr6MnAg", "space_group": "I4/mmm", "property": "plasma frequency and Fermi velocity", "method": {"name": "r²SCAN", "program": "The DFT code and BoltzTraP2 26.3.1", "known_error": "In our tests on 28 metals, its plasma frequencies missed the measured ones by 13% in the median and were mostly too high, most of all in the magnets Fe and FeSn, at 1.7 and 2.6 times the measured."}, "notes": ["BoltzTraP2 interpolated the bands from 1845 irreducible k-points. The sums over the Fermi surface are at 300 K, without spin–orbit coupling. The plasma frequency is Drude's, unscreened. All electrons are taken to have one mean free path λ, which isn't calculated. Correlations that make electrons heavier are left out.", "These are the figures of the magnetic order that is given, and can change much with that order.", "The remaining notes are on the crystal's structure and ground state.", "r²SCAN can give a metal moments that are too large, or that the real one lacks, and can choose the wrong order."], "caution": "The crystal's structure or ground state is in some doubt; see the notes after the results.", "values": {"plasma_frequency_eV": 3.1, "rms_fermi_velocity_1e5_m_per_s": 2.91, "resistivity_times_mean_free_path_1e-16_ohm_m2": 16.1, "lowest_plasma_frequency_eV": 2.5, "highest_plasma_frequency_eV": 3.37, "resistivity_times_mean_free_path_along_best_axis_1e-16_ohm_m2": 13.5, "resistivity_times_mean_free_path_along_worst_axis_1e-16_ohm_m2": 26.2}, "structure": {"cell": {"a": 4.756, "c": 15.013}, "sites": [["Zr", "4e", 0, 0, 0.2468], ["Zr", "8g", 0, 0.5, 0.1147], ["Mn", "2a", 0, 0, 0], ["Ag", "2b", 0, 0, 0.5]], "relaxed_in": "r²SCAN", "starting_structure": "a guess, made by putting other elements into a known structure and scaling its cell"}, "ground_state": {"method": "r²SCAN", "program": "dft", "energy_above_hull_meV_per_atom": 106, "magnetic_order": "antiferromagnetic"}, "notes_on_the_results": {"notes": ["The plasma frequency is 3.37 eV in the ab plane and 2.50 along c, with a root mean square of 3.10. On their own k-mesh, these sums have 0.92 states per eV and atom at the Fermi level.", "The resistivity times λ is 13.5 × 10⁻¹⁶ Ω m² in the ab plane and 26.2 along c, with a harmonic mean of 16.1.", "The remaining notes are on the crystal's structure and ground state.", "Against the structure on which the magnetic orders were first compared, the lowest one's relaxation strains the crystal by up to 1.3%."]}, "run_times": {"this_property": ["r²SCAN single point with band energies, 13 runs (16 atoms, 256 k-points, spin-polarised): from 40 s (bands at 42 k-points) to 2.0 min (bands at 320 k-points) on 16 vCPUs (AMD EPYC), summing to 19 min.", "BoltzTraP2, band interpolation and Boltzmann transport, 5 runs (16 atoms, 34 bands): from 6 s (42 irreducible k-points) to 37 s (1,845 irreducible k-points) on 4 vCPUs (AMD EPYC), summing to 69 s.", "Together these used 5.3 vCPU-hours."]}}